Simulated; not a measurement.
{"material": "Pm-3m FeCo(110) on Fm-3m NiO(100)", "family": "metals on semiconductors and insulators", "design": {"substrate": "NiO", "film": "FeCo", "fit": 1}, "method": "One abrupt interface between two stoichiometric slabs in vacuum, at 0 K, with the film strained to the substrate. Indices are on the axes of each space group's standard setting. Each crystal was relaxed beforehand in r²SCAN+rVV10 in VASP. The learned potential PET-MAD ranked its faces and endings, and with D3 chose the arrangement, and but for magnetic metals and some other magnets set the film's thinning and inner displacements and each slab's far face, which DFT holds as they are. r²SCAN+rVV10 in our DFT code (PAW, 480 eV, dipole correction) relaxed up to 6 Å on each side of the interface, and the same atoms of each slab alone, for up to three pairs of endings. The values are those of the pair with the highest work of separation less the cost of its two cuts, which is the potential's less what the bare slabs gain in DFT. Band edges are those of the unstrained bulk crystals in HSE06, plus any spin–orbit shift from r²SCAN in VASP, lined up by the atoms' potentials in each slab's middle, and followed to the interface along any field there.", "check_against_measurements": {"summary": "The barriers were compared with published measurements on 249 pairs, whatever face was measured and with a pair's two barriers related by its measured gap, and were 0.45 eV off for electrons and 0.53 for holes (root mean square), with the largest misses on wide gaps. Their differences between two substrates under one metal beat predicting none, though for electrons only narrowly without the gaps of over 5 eV, but those between two metals on one substrate didn't: they were 0.44 eV off against 0.38, though 70% of those measured at 0.2 eV or more had the right sign. The works were compared with those of 62 pairs, mostly from liquid drops on ceramics or glass and then raised by 28% (the median by which the solid metals' calculated surface energies exceed their liquids' measured surface tensions), and were 0.76 J/m² too high on average, most of all on nitrides, SiC and diamond, and their differences were worse than predicting none (1.04 against 0.54 J/m²). The dipole is unchecked. Where two metals' barriers were calculated to differ by 0.65 eV or more, the measured difference was typically a third of that, so a ranking of metals is the calculation's, and may not hold in real contacts. The 25 electron barriers that were calculated at 0.6 eV or less, with 1.5 eV or more for holes, were 0.5 eV too low on average. About a fifth of the library was added after this comparison: most of its magnets, ordered alloys and semimetals, every crystal of over 24 atoms, and those with Pr, Nd or a noble gas. Eleven electron barriers with those metals, seven of them Cr's, were then 0.77 eV off, or 0.43 without Cr on BN, which was 2.2 eV too low. Three more were stopped unfinished.", "properties": {"electron barrier": {"bar": "missed, with an error in a change of substrate of 0.63 eV, against a bar of 0.40 and 1.31 for predicting no change", "least_change_taken_as_resolved": "0.65 eV"}, "hole barrier": {"bar": "missed, with an error in a change of substrate of 0.80 eV, against a bar of 0.40 and 1.71 for predicting no change", "least_change_taken_as_resolved": "0.8 eV"}}, "failed": {"a barrier's change between two metals on one substrate": "an error of 0.44 eV, against a bar of 0.40 and 0.38 for predicting no change", "work of separation": "an error in a change of 1.04 J/m², against a bar of 0.45 and 0.54 for predicting no change"}}, "known_limit": "Against measurements of liquid metals on crystals with a gap, this method's works of separation did worse than predicting no change. They are those of ideal, clean faces, and can be many times the measured ones, above all on diamond, SiC and nitrides. Our DFT code often warns that a k-mesh, which is shifted off Γ, lacks the crystal's symmetry. For 107 bulk crystals with that warning, the HSE06 gaps were within 0.1 eV of VASP's. Its effect on the slabs is untested.", "warnings": ["HSE06 can miss a magnet's gap by over 1 eV. It makes those of iron(III)'s and chromium(III)'s oxides too wide, and those of manganese(II)'s compounds too narrow.", "Only one relative direction of the two magnets' spins was tried.", "Nothing tests how far the two crystals would react in time, or whether this interface could be grown. Other faces, endings or oxygen contents can give very different values."], "substrate": {"formula": "NiO", "space_group": "Fm-3m", "lattice_lengths_A": [4.149, 4.149, 4.149], "face": "(100)", "cells_in_the_ending": 1, "outer_planes_before_relaxing": "Ni₂O₂, Ni₂O₂ at 2.1 Å", "on_the_relaxed_bare_face": "each element's outermost atom lies at a depth of 0.0 Å for O and 0.0 Å for Ni", "space_group_note": "The group is that without the spins. The cell was relaxed in a magnetic order of lower symmetry.", "hse06_gap_eV": 4.63, "r2scan_rvv10_gap_without_spin_orbit_coupling_eV": 2.4, "spin_orbit_coupling_included": false, "bare_ionisation_energy_eV": 6.06, "bare_electron_affinity_eV": 1.43}, "film": {"formula": "FeCo", "space_group": "Pm-3m", "lattice_lengths_A": [2.828, 2.828, 2.828], "face": "(110)", "cells_in_the_ending": 1, "outer_planes_before_relaxing": "FeCo, FeCo at 2.0 Å", "on_the_relaxed_bare_face": "each element's outermost atom lies at a depth of 0.0 Å for Fe and 0.1 Å for Co", "note": "The lattice lengths are the unstrained crystal's, and the bare levels the strained film's.", "bare_work_function_eV": 4.99}, "fit": "3 cells of FeCo(110) on 2 of NiO(100), with [001] along [011], in 34.4 Å² and 108 atoms; the film is strained by +3.8% and −2.3% in the plane and −0.9% along its normal", "values": {"electron_barrier_eV": 2.53, "hole_barrier_eV": 2.1, "work_of_separation_J_per_m2": 2.26, "shortest_distance_across_A": 2.0, "interface_dipole_eV": 1.03}, "standard_errors": {}, "definitions": {"electron_barrier_eV": "The substrate's conduction edge less the Fermi level.", "hole_barrier_eV": "The Fermi level less the substrate's valence edge.", "work_of_separation_J_per_m2": "The energy to part the interface into two relaxed slabs, with the film still strained.", "shortest_distance_across_A": "The shortest distance between an atom of the substrate and one of the film.", "interface_dipole_eV": "How far joining raises the film's levels against the substrate's, from where a common vacuum level puts them."}, "search": ["the learned potential PET-MAD, with D3's dispersion, relaxed 32 placings, and has a work of separation of 1.32 J/m² for this one", "NiO ends, before relaxing and in one cell of its face, in Ni₂O₂, Ni₂O₂ at 2.1 Å", "FeCo ends, before relaxing and in one cell of its face, in FeCo, FeCo at 2.0 Å", "the potential has no spin, and was given Mg in place of Ni, Cr in place of Fe and Ni in place of Co", "in the search, ferromagnetic FeCo kept its bulk's structure throughout"], "other_endings": [], "bonding": "shortest distance across 2.00 Å (Fe–O, the film's atom first); contacts within 1.17 times their covalent radii and 0.7 Å of both atoms' shortest: Fe–O 5.8 per nm² at 2.00–2.04 Å, Co–Ni 11.6 per nm² at 2.40–2.90 Å, Fe–Ni 11.6 per nm² at 2.57–2.71 Å", "magnetism": ["bulk NiO is antiferromagnetic, with 1.6 µB on Ni, which came lowest from 3 collinear starts in VASP's r²SCAN before it was relaxed, by 170 meV for each magnetic atom; longer and non-collinear orders weren't tried, and the real crystal's may differ", "in our DFT code's spheres, which differ from VASP's, its magnetic atoms nearest the interface have 1.4 µB on Ni, against 1.6 µB on Ni at the bare face; inside the slab they have 1.6 µB on Ni", "NiO's cells are counted as magnetic ones, and its slab's moments needn't cancel", "with spins started as in the bulk, the joined cell has 85.5 µB, and its parts 86.3"], "moments_of_the_structures_atoms_bohr_magnetons": [1.56, 0.06, -1.56, -0.06, 1.58, -0.03, -1.58, 0.03, 1.56, -0.0, -1.57, 0.0, 1.57, -0.0, -1.57, 0.0, 1.57, -0.0, -1.57, -0.0, 1.57, 0.0, -1.57, -0.0, 1.56, 0.01, -1.57, 0.0, 1.58, -0.01, -1.55, -0.0, 1.41, -0.02, -1.38, 0.09, 1.56, 0.06, -1.56, -0.06, 1.58, -0.03, -1.58, 0.03, 1.56, -0.0, -1.57, -0.0, 1.57, -0.0, -1.57, 0.0, 1.57, 0.0, -1.57, 0.0, 1.57, 0.0, -1.57, 0.0, 1.56, -0.01, -1.56, -0.0, 1.54, -0.01, -1.57, -0.02, 1.36, 0.01, -1.39, 0.05, 3.14, 1.99, 3.07, 1.94, 3.08, 1.93, 3.07, 1.92, 3.01, 1.9, 3.16, 1.88, 3.14, 1.99, 3.07, 1.94, 3.06, 1.93, 3.05, 1.92, 2.94, 1.88, 2.98, 1.83, 3.14, 1.99, 3.06, 1.94, 3.07, 1.93, 3.05, 1.92, 2.99, 1.88, 2.97, 1.84], "structure": {"cell_A": [[2.936, 0.0, 0.0], [0.0, 11.725, 0.0], [0.0, 0.0, 43.2]], "symbols": "Ni O Ni O Ni O Ni O Ni O Ni O Ni O Ni O Ni O Ni O Ni O Ni O Ni O Ni O Ni O Ni O Ni O Ni O Ni O Ni O Ni O Ni O Ni O Ni O Ni O Ni O Ni O Ni O Ni O Ni O Ni O Ni O Ni O Ni O Ni O Ni O Fe Co Fe Co Fe Co Fe Co Fe Co Fe Co Fe Co Fe Co Fe Co Fe Co Fe Co Fe Co Fe Co Fe Co Fe Co Fe Co Fe Co Fe Co", "substrate_atoms": 72, "positions_from_the_learned_potential_A": [[2.93, 5.84, 6.97], [1.47, 1.44, 6.96], [2.93, 2.91, 6.97], [1.47, 4.37, 6.96], [1.47, 1.44, 9.07], [2.93, 2.91, 9.09], [1.47, 4.37, 9.07], [2.93, 5.84, 9.09], [2.94, 2.91, 11.17], [1.47, 4.37, 11.19], [2.94, 5.84, 11.17], [1.47, 1.44, 11.19], [1.47, 4.37, 13.28], [0.0, 5.84, 13.28], [1.47, 1.44, 13.28], [0.0, 2.91, 13.28], [0.0, 5.84, 15.36], [1.47, 1.45, 15.36], [0.0, 2.91, 15.36], [1.47, 4.38, 15.36], [1.47, 1.45, 17.43], [0.0, 2.92, 17.43], [1.47, 4.38, 17.43], [0.0, 5.85, 17.43], [0.0, 2.93, 19.55], [1.47, 4.39, 19.53], [0.0, 5.85, 19.57], [1.47, 1.46, 19.5], [1.47, 4.37, 21.7], [0.0, 5.85, 21.7], [1.47, 1.45, 21.61], [0.0, 2.93, 21.63], [0.0, 11.7, 23.69], [1.47, 1.41, 23.63], [0.0, 2.86, 23.8], [1.47, 4.33, 23.84], [2.93, 11.7, 6.97], [1.47, 7.3, 6.96], [2.93, 8.77, 6.97], [1.47, 10.24, 6.96], [1.47, 7.3, 9.07], [2.93, 8.77, 9.09], [1.47, 10.23, 9.07], [2.93, 11.7, 9.09], [2.94, 8.77, 11.17], [1.47, 10.23, 11.19], [2.94, 11.7, 11.17], [1.47, 7.3, 11.19], [1.47, 10.23, 13.28], [0.0, 11.7, 13.28], [1.47, 7.3, 13.28], [0.0, 8.77, 13.28], [0.0, 11.7, 15.36], [1.47, 7.31, 15.36], [0.0, 8.77, 15.36], [1.47, 10.24, 15.36], [1.47, 7.31, 17.43], [0.0, 8.78, 17.43], [1.47, 10.24, 17.43], [0.0, 11.71, 17.43], [0.0, 8.77, 19.55], [1.47, 10.23, 19.5], [0.0, 11.71, 19.52], [1.47, 7.3, 19.53], [1.47, 10.25, 21.6], [0.0, 11.71, 21.55], [1.47, 7.32, 21.7], [0.0, 8.76, 21.62], [0.0, 5.85, 23.86], [1.47, 7.37, 23.84], [0.0, 8.84, 23.8], [1.47, 10.28, 23.62], [1.47, 9.78, 36.24], [0.0, 0.01, 36.24], [1.47, 0.01, 34.26], [0.0, 9.78, 34.26], [1.47, 9.78, 32.28], [0.0, 0.01, 32.28], [1.47, 0.01, 30.29], [0.0, 9.78, 30.29], [1.47, 9.78, 28.31], [0.0, 0.01, 28.31], [1.47, 0.01, 26.33], [0.0, 9.78, 26.33], [1.47, 5.87, 36.24], [0.0, 7.83, 36.24], [1.47, 7.83, 34.26], [0.0, 5.87, 34.26], [1.47, 5.87, 32.28], [0.0, 7.83, 32.28], [1.47, 7.83, 30.29], [0.0, 5.87, 30.29], [1.47, 5.87, 28.31], [0.0, 7.83, 28.31], [1.47, 7.83, 26.33], [0.0, 5.87, 26.33], [1.47, 1.97, 36.24], [0.0, 3.92, 36.24], [1.47, 3.92, 34.26], [0.0, 1.97, 34.26], [1.47, 1.97, 32.28], [0.0, 3.92, 32.28], [1.47, 3.92, 30.29], [0.0, 1.97, 30.29], [1.47, 1.97, 28.31], [0.0, 3.92, 28.31], [1.47, 3.92, 26.33], [0.0, 1.97, 26.33]], "relaxed_positions_A": [[2.93, 5.84, 6.97], [1.47, 1.44, 6.96], [2.93, 2.91, 6.97], [1.47, 4.37, 6.96], [1.47, 1.44, 9.07], [2.93, 2.91, 9.09], [1.47, 4.37, 9.07], [2.93, 5.84, 9.09], [2.94, 2.91, 11.17], [1.47, 4.37, 11.19], [2.94, 5.84, 11.17], [1.47, 1.44, 11.19], [1.47, 4.37, 13.28], [0.0, 5.84, 13.28], [1.47, 1.44, 13.28], [0.0, 2.91, 13.28], [0.0, 5.84, 15.36], [1.47, 1.45, 15.36], [0.0, 2.91, 15.36], [1.47, 4.38, 15.36], [1.47, 1.45, 17.43], [0.0, 2.92, 17.43], [1.47, 4.38, 17.43], [0.0, 5.85, 17.43], [-0.0, 2.92, 19.52], [1.47, 4.39, 19.52], [-0.0, 5.85, 19.52], [1.47, 1.47, 19.5], [1.47, 4.39, 21.6], [-0.0, 5.86, 21.62], [1.47, 1.44, 21.58], [-0.0, 2.93, 21.6], [-0.0, 11.67, 23.73], [1.47, 1.4, 23.62], [-0.0, 2.85, 23.69], [1.47, 4.36, 23.71], [2.93, 11.7, 6.97], [1.47, 7.3, 6.96], [2.93, 8.77, 6.97], [1.47, 10.24, 6.96], [1.47, 7.3, 9.07], [2.93, 8.77, 9.09], [1.47, 10.23, 9.07], [2.93, 11.7, 9.09], [2.94, 8.77, 11.17], [1.47, 10.23, 11.19], [2.94, 11.7, 11.17], [1.47, 7.3, 11.19], [1.47, 10.23, 13.28], [0.0, 11.7, 13.28], [1.47, 7.3, 13.28], [0.0, 8.77, 13.28], [0.0, 11.7, 15.36], [1.47, 7.31, 15.36], [0.0, 8.77, 15.36], [1.47, 10.24, 15.36], [1.47, 7.31, 17.43], [0.0, 8.78, 17.43], [1.47, 10.24, 17.43], [0.0, 11.71, 17.43], [-0.0, 8.78, 19.5], [1.47, 10.24, 19.48], [-0.0, 11.72, 19.49], [1.47, 7.31, 19.51], [1.47, 10.27, 21.53], [-0.0, 11.73, 21.53], [1.47, 7.32, 21.6], [-0.0, 8.77, 21.58], [-0.0, 5.87, 23.78], [1.47, 7.38, 23.71], [-0.0, 8.86, 23.66], [1.47, 10.28, 23.51], [1.47, 9.9, 35.8], [-0.0, 0.13, 35.8], [1.47, 0.13, 33.81], [-0.0, 9.9, 33.81], [1.47, 9.9, 31.83], [-0.0, 0.13, 31.83], [1.47, 0.13, 29.84], [-0.0, 9.9, 29.86], [1.47, 9.89, 27.83], [-0.0, 0.13, 27.87], [1.47, 0.15, 25.83], [-0.0, 9.88, 26.01], [1.47, 5.99, 35.8], [-0.0, 7.94, 35.8], [1.47, 7.94, 33.81], [-0.0, 5.99, 33.81], [1.47, 5.99, 31.83], [-0.0, 7.94, 31.83], [1.47, 7.95, 29.84], [-0.0, 5.99, 29.9], [1.47, 5.99, 27.95], [-0.0, 7.95, 27.89], [1.47, 7.85, 25.7], [-0.0, 5.99, 26.18], [1.47, 2.08, 35.8], [-0.0, 4.04, 35.8], [1.47, 4.04, 33.81], [-0.0, 2.08, 33.81], [1.47, 2.08, 31.83], [-0.0, 4.04, 31.83], [1.47, 4.03, 29.84], [-0.0, 2.08, 29.87], [1.47, 2.1, 27.87], [-0.0, 4.03, 27.9], [1.47, 4.13, 25.7], [-0.0, 2.14, 26.06]], "largest_force_eV_per_A": 0.059}, "run_times": ["structure search with the learned potential PET-MAD and D3 (108 atoms): 242 s on 16 vCPUs (AMD EPYC).", "r²SCAN+rVV10 potentials and edges of a bulk crystal in our DFT code (4 atoms): 7 s on 16 vCPUs (AMD EPYC).", "HSE06 band edges of a bulk crystal in our DFT code (4 atoms): 9 s on 16 vCPUs (AMD EPYC).", "r²SCAN+rVV10 relaxation of a slab in our DFT code, 3 runs (36 to 108 atoms): 110 to 2,588 s each on 16 vCPUs (AMD EPYC).", "r²SCAN+rVV10 single point of a slab in our DFT code (108 atoms): 430 s on 60 vCPUs (AMD EPYC).", "r²SCAN+rVV10 single point of a slab in our DFT code, 2 runs (36 to 72 atoms): 107 to 367 s each on 16 vCPUs (AMD EPYC)."]}